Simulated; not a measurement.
{"property": "local vibrational modes of a defect", "host": "monoclinic HfO₂", "formula": "HfO2", "defect": "a vacancy of O paired with an interstitial H", "symbol": "v_O–H_i", "charge": "-2", "space_group_of_the_host": "P2_1/c", "series": ["Local modes of an interstitial H paired with another defect, in monoclinic HfO₂", "Local modes of v_O–H_i in monoclinic HfO₂, by charge", "Local modes of v_O–H_i(-2) across hosts"], "method": "Every value is calculated by DFT, and not measured, in the plane-wave PAW program VASP 6.6.1, and is in the meta-GGA r²SCAN unless it's under another method's name. The cell has 96 sites, on the lattice of r²SCAN in our DFT code, with one mean-value k-point, a cutoff of 500 eV and the PAW files H_GW, Hf_sv_GW and O_GW_new. Its charge has a uniform background, and its forces no correction for that. Each run began with a rough one in PBEsol, from neutral atoms, whose mismatch in charge can set off a BRMIX warning there. The form and spin that it starts from were the lowest at this charge in HSE06, in a search of many sites, shapes and spins in our DFT code, on an earlier build, in which this charge is stable for some Fermi levels. That leaves out states whose carrier spreads into the host's bands. Such a search misses a lower form in about 4% of cases. r²SCAN relaxed that start, and moved the light atom (H#1) by ±0.02 Å along three axes. The other force constants began as the perfect supercell's in r²SCAN, with guessed springs for new bonds. Those that a local mode needs were then calculated, by further moves along it, until at least 95% of it lay along calculated moves. That analysis is by our own code. To compare methods, the screened hybrid HSE06 and the GGAs PBEsol and RPBE were each set to relax the defect in that cell, and to move it there along the highest of those modes, up to three (only the highest of a degenerate set), allowing for a small change in their shape. All keep that one lattice. Each method's own would change its values. There is no dispersion term, spin–orbit coupling, temperature or zero-point expansion of the lattice.", "lab_check": "For modes of H, r²SCAN passed a check against 43 measured lines, mostly stretches, in Si, Ge, III–V and II–VI compounds and oxides. Taking the anharmonic fundamental where one is given, it was 3.3% off on average and 12% at worst, and its changes between defects in one host were 15% off, with the right sign in all 61 that were over 3%. Ten of those stretches have only a harmonic value, which was 5% too high on average. With the same anharmonic shifts, HSE06 was about 4% off (mostly too high), PBEsol 6% (mostly too low) and RPBE 3%. Over both H and heavier atoms, 45 isotope shifts were 4.6% off. Most of the measured lines were read in abstracts, reviews and tables, and no mode in a gap of the host's bands was among them.", "known_error": "In 95 defects in oxides, nitrides and other crystals with wide gaps, a cell of about twice this size changed local modes by 0.5% on average and 2.6% at most, but for one that relaxed otherwise. A 2×2×2 k-mesh changed those of about 120 defects by 0.2% on average and 3% at most. Harder PAW files at 950 eV changed 115 defects' modes by 0.5% on average and 7% at most. Moving every atom changed three defects' by at most 0.2%. A mode near a band's edge can count as local in one cell and not in another, and one can be missed if it's weakly localised, above all in a gap, or if it lies mostly on a displaced neighbour. Under 1,000 cm⁻¹ HSE06's values, which come from its forces, are now and then rough. ", "definitions": "A local mode here lies outside the perfect crystal's phonon bands (over 1% above their top, or in a gap and 2.5% clear of them), and has at least 30% of its kinetic energy on the light atoms and their neighbours. The defect's other atoms may have modes of their own, which are given apart, and only where they were calculated and lie over 2% above the bands. The point group is that of the atoms within about 3 Å of the defect, to 0.05 Å. Modes that it makes degenerate are given as one, at their mean, since the cell's shape and its k-points can split them, and can lower the point group too. Wavenumbers are harmonic unless they're called anharmonic, and are for each element's commonest isotope. Whether a mode shows in infrared absorption or Raman scattering isn't calculated. A light atom's force constants and own wavenumbers are with every other atom held, along its three principal axes, and aren't lines of a spectrum. Its quartiles are those of the wavenumbers among which its kinetic energy along that axis is shared once all atoms move. Inside the host's bands these are rough, since they rest mostly on the perfect crystal's force constants, and are no sharp lines. A small v is a vacancy.", "structure_in_r²SCAN": {"shape": "One H lies between the sites, with 2 Hf at 1.95 to 2.05 Å and 2 O at 2.23 to 2.33 Å. A 4-fold site of O is empty, 1.49 Å from the H.", "point_group": "C1", "atoms_Å": {"H#1": "0.000 0.000 0.000", "Hf#2": "-0.277 0.345 1.902", "Hf#3": "-1.859 -0.026 -0.866", "O#4": "-1.461 1.635 0.418", "O#5": "-0.355 -1.156 -1.997", "O#6": "1.555 1.158 -1.392", "Hf#7": "0.252 2.492 -0.540", "Hf#8": "-2.344 -2.112 1.548"}, "largest_force_left_eV/Å": 0.01}, "electrons_in_r²SCAN": {"net_spin_μB": 1, "moments_in_the_atoms'_spheres_μB": {"Hf#2": 0.14, "Hf#3": 0.1, "Hf#8": 0.21}, "least_gap_within_one_spin_at_the_k_point_eV": 0.81, "energies_of_other_net_spins_above_it_unrelaxed_eV": {"3 μB": 1.71}}, "top_of_the_host's_phonon_bands_in_r²SCAN": "820 cm⁻¹, from the force constants of a perfect cell of 144 sites. Those lack the long-range field of the longest longitudinal optical waves, which may lie higher, or in a gap. Without that field a gap among the optical bands can also close, and a mode in it then isn't listed.", "local_modes": [{"r²SCAN_wavenumber_cm⁻¹": 1504, "degeneracy": 1, "lies": "83% above the host's phonon bands", "shares_of_its_kinetic_energy": {"H#1": 0.99}, "moves_for_a_longest_of_1": {"H#1": "0.29 -0.33 -0.90"}, "changes_of_bonds_with_those_moves": {"H#1–Hf#2": 0.98, "H#1–Hf#3": -0.12, "H#1–O#4": 0.61, "H#1–O#5": -0.9, "H#1–O#6": -0.56}, "isotopes_in_r²SCAN": [{"change": "D in place of H at H#1", "wavenumber_cm⁻¹": 1071, "shift_cm⁻¹": -433.1, "ratio_of_H's_to_D's": 1.404}], "by_method_cm⁻¹": {"r²SCAN": 1504, "HSE06": 1494, "PBEsol": 1445, "RPBE": 1488}, "methods'_range_as_%_of_their_mean": 4.0}, {"r²SCAN_wavenumber_cm⁻¹": 1216, "degeneracy": 1, "lies": "48% above the host's phonon bands", "shares_of_its_kinetic_energy": {"H#1": 0.96, "O#4": 0.02}, "moves_for_a_longest_of_1": {"H#1": "0.94 -0.10 0.34"}, "changes_of_bonds_with_those_moves": {"H#1–Hf#2": -0.18, "H#1–Hf#3": 0.99, "H#1–O#4": 0.66, "H#1–O#5": 0.39, "H#1–O#6": -0.37}, "isotopes_in_r²SCAN": [{"change": "D in place of H at H#1", "wavenumber_cm⁻¹": 883, "shift_cm⁻¹": -332.9, "ratio_of_H's_to_D's": 1.377}, {"change": "¹⁸O in place of ¹⁶O at O#4", "wavenumber_cm⁻¹": 1214, "shift_cm⁻¹": -1.5}], "by_method_cm⁻¹": {"r²SCAN": 1216, "HSE06": 1243, "PBEsol": 1196, "RPBE": 1207}, "methods'_range_as_%_of_their_mean": 3.8}, {"r²SCAN_wavenumber_cm⁻¹": 865, "degeneracy": 1, "lies": "5% above the host's phonon bands, but so near them that the longest longitudinal optical waves, which the cell lacks, may reach it", "shares_of_its_kinetic_energy": {"H#1": 0.74, "O#4": 0.15, "O#6": 0.04}, "moves_for_a_longest_of_1": {"H#1": "-0.26 -0.93 0.27", "O#4": "-0.08 0.06 0.06", "O#6": "0.05 -0.02 -0.03"}, "changes_of_bonds_with_those_moves": {"H#1–Hf#2": -0.14, "H#1–Hf#3": -0.14, "H#1–O#4": 0.56, "H#1–O#5": -0.28, "H#1–O#6": 0.82, "H#1–Hf#7": 0.98}, "isotopes_in_r²SCAN": [{"change": "D in place of H at H#1", "no_value": "It then mixes with other modes, or no longer counts as local."}, {"change": "¹⁸O in place of ¹⁶O at O#4", "wavenumber_cm⁻¹": 858, "shift_cm⁻¹": -6.9}], "by_method_cm⁻¹": {"r²SCAN": 865, "HSE06": 898, "PBEsol": 793, "RPBE": 827}, "methods'_range_as_%_of_their_mean": 12.4}], "light_atoms_in_r²SCAN": [{"atom": "H#1", "neighbours_Å": {"Hf#2": 1.953, "Hf#3": 2.05, "O#4": 2.232, "O#5": 2.335, "O#6": 2.386, "Hf#7": 2.562}, "principal_axes": [{"axis": "-0.29 0.32 0.90", "force_constant_eV/Å²": 8.3, "own_wavenumber_cm⁻¹": 1496, "quartiles_cm⁻¹": [1500, 1500, 1500]}, {"axis": "0.94 -0.08 0.33", "force_constant_eV/Å²": 5.33, "own_wavenumber_cm⁻¹": 1199, "quartiles_cm⁻¹": [1220, 1220, 1220]}, {"axis": "-0.18 -0.94 0.28", "force_constant_eV/Å²": 2.38, "own_wavenumber_cm⁻¹": 801, "quartiles_cm⁻¹": [770, 860, 860]}], "harmonic_zero_point_energy_saved_by_D_meV": 63}], "bonds_by_method_Å": {"H#1–Hf#2": {"r²SCAN": 1.953, "HSE06": 1.958, "PBEsol": 1.976, "RPBE": 1.961}}, "host_crystal": {"primitive_cell_Å": ["5.1136 0.0000 -0.0068", "0.0000 5.1816 0.0000", "-0.8647 0.0000 5.2237"], "supercell_matrices": {"96 sites": [[0, 0, -2], [2, 0, 1], [-1, -2, 0]]}}, "run_times": ["r²SCAN relaxation, force constants and local modes, in VASP, in the small cell (96 atoms): 2,647 s on 32 vCPUs (AMD EPYC).", "HSE06 relaxation and displacements, in VASP, in the small cell (96 atoms): 10,310 s on 32 vCPUs (AMD EPYC).", "PBEsol relaxation and displacements, in VASP, in the small cell (96 atoms): 1,283 s on 32 vCPUs (AMD EPYC).", "RPBE relaxation and displacements, in VASP, in the small cell (96 atoms): 1,220 s on 32 vCPUs (AMD EPYC).", "r²SCAN single point at another spin, in VASP, in the small cell (96 atoms): 142 s on 32 vCPUs (Intel Xeon)."]}